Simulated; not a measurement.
{"formula": "Y10In3As3", "space_group": "P-62m", "property": "magnetic ground state among collinear orders", "method": {"name": "r²SCAN", "program": "dft", "known_error": "On metals with no moment on V to Ni or in an f shell in our tests, it told rightly whether a magnet has a net moment or is an antiferromagnet in 4 of 7, gave moments to 7 of 18 that have no magnetic order, and made weak magnets' moments several times too large. Its competing phases and elements may have used any of our builds. Put on one zero, their energies agreed within 0.13 meV per atom in nine of ten, but about one magnetic run in fifty ended in another state."}, "notes": ["The moments are spins alone, and a site's is that within a sphere whose radius is about 0.4 of its atom's shortest bond.", "A label such as Y2 counts that element's sites, in the structure's order."], "caution": "Some of these results are doubtful; see the notes after them.", "values": {"magnetic_order": "ferromagnetic", "kind_of_order_is_decided_in_this_method": false, "net_moment_μB_per_formula_unit": 1.58, "magnetisation_T": 0.043, "site_moments_μB": {"Y2": 0.12, "Y3": 0.1, "As": -0.03}, "spin_polarisation_at_fermi_level_percent": -14, "list_of_orders": [{"order": "parallel spins", "energy_meV_per_magnetic_atom": 0}, {"order": "no moments", "energy_meV_per_magnetic_atom": 8.6}]}, "structure": {"cell": {"a": 8.71, "c": 6.512}, "sites": [["Y", "3f", 0.2388, 0, 0], ["Y", "3g", 0.7575, 0, 0.5], ["Y", "4h", "1/3", "2/3", 0.2547], ["In", "3f", 0.6028, 0, 0], ["As", "3g", 0.3877, 0, 0.5]], "relaxed_in": "r²SCAN", "starting_structure": "a guess, made by putting other elements into a known structure and scaling its cell"}, "ground_state": {"method": "r²SCAN", "program": "dft", "energy_above_hull_meV_per_atom": 71}, "notes_on_the_results": {"notes": ["By their coarse meshes of k-points, the list's energies can be several meV off.", "The polarisation is averaged over about 0.1 eV, and is negative since it favours the minority spin.", "The magnetic order is undecided, since a rougher run with opposed spins, which are slight within the atomic spheres, ended near or below parallel spins and wasn't followed up. The values are for the lowest of the other states. DFT often gives a metal weak moments that the real one lacks, so this one's may not be real.", "No state is clearly lower than this one, of those found from seven collinear starts. The list's distances and energies, per magnetic atom, are from rougher runs with fewer k-points, on the structure relaxed from parallel spins. With the full k-points, and relaxed only where that promised a gain, the best other state lies 6.6 meV per magnetic atom higher. One rougher run, whose opposed spins are slight within the atomic spheres, ended 0.3 meV per magnetic atom below parallel spins, and isn't counted among the other states. So parallel spins may lead by less or not at all. The atoms that count as magnetic here are 7/10 of the Y."]}}